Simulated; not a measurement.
{"material": "P6₃/mmc MoS₂(0001) on P4₂/mnm MnO₂(110)", "family": "junctions of semiconductors and insulators", "design": {"substrate": "MnO2", "film": "MoS2", "fit": 1}, "method": "One abrupt interface between two stoichiometric slabs in vacuum, at 0 K, with the film strained to the substrate. Indices are on the axes of each space group's standard setting. Each crystal was relaxed beforehand in r²SCAN+rVV10 in VASP. The learned potential PET-MAD ranked its faces and endings, and with D3 chose the arrangement, and but for magnetic metals and some other magnets set the film's thinning and inner displacements and each slab's far face, which DFT holds as they are. r²SCAN+rVV10 in our DFT code (PAW, 480 eV, dipole correction) relaxed up to 6 Å on each side of the interface, and the same atoms of each slab alone, for up to three pairs of endings. The values are those of the pair with the highest work of separation less the cost of its two cuts, which is the potential's less what the bare slabs gain in DFT. Band edges are those of the unstrained bulk crystals in HSE06, plus any spin–orbit shift from r²SCAN in VASP, lined up by the atoms' potentials in each slab's middle, and followed to the interface along any field there.", "check_against_measurements": {"summary": "The valence offsets were compared with published measurements on 103 pairs, whatever face was measured, and the conduction offsets on 40, many of them derived from measured gaps. They were 0.91 and 0.93 eV off (root mean square). Half of the valence offsets were within 0.38 eV, but 19 missed by over 1 eV, and the worst by 3.9 eV. Sorted afterwards, those with a face that is said to be made neutral by a partly filled plane, or with a warning of a field, did no better than predicting no change, and those with a gap of over 6 eV were about 1.2 eV off. The work and the dipole are unchecked. About a fifth of the library was added after this comparison: most of its magnets, ordered alloys and semimetals, every crystal of over 24 atoms, and those with Pr, Nd or a noble gas.", "properties": {"valence offset": {"bar": "missed, with a mean error in a change of 0.92 eV, against a bar of 0.35 and 1.76 for predicting no change", "least_change_taken_as_resolved": "0.95 eV"}, "conduction offset": {"bar": "missed, with a mean error in a change of 0.70 eV, against a bar of 0.35 and 1.42 for predicting no change", "least_change_taken_as_resolved": "0.95 eV"}}}, "warnings": ["HSE06 can miss a magnet's gap by over 1 eV. It makes those of iron(III)'s and chromium(III)'s oxides too wide, and those of manganese(II)'s compounds too narrow.", "Nothing tests how far the two crystals would react in time, or whether this interface could be grown. Other faces, endings or oxygen contents can give very different values."], "caution": "Some of these results are doubtful; see the notes after them.", "substrate": {"formula": "MnO2", "space_group": "P4_2/mnm", "lattice_lengths_A": [4.381, 4.381, 2.862], "face": "(110)", "cells_in_the_ending": 1, "outer_planes_before_relaxing": "O, Mn₂O₂ at 1.2 Å, O at 2.4 Å", "on_the_relaxed_bare_face": "each element's outermost atom lies at a depth of 0.0 Å for O and 1.1 Å for Mn", "space_group_note": "The group is that without the spins. The cell was relaxed in a magnetic order of lower symmetry.", "hse06_gap_eV": 1.77, "r2scan_rvv10_gap_without_spin_orbit_coupling_eV": 0.38, "spin_orbit_coupling_included": false, "bare_ionisation_energy_eV": 8.55, "bare_electron_affinity_eV": 6.78}, "film": {"formula": "MoS2", "space_group": "P6_3/mmc", "lattice_lengths_A": [3.175, 3.175, 12.402], "face": "(0001)", "cells_in_the_ending": 1, "outer_planes_before_relaxing": "S, Mo at 1.6 Å", "on_the_relaxed_bare_face": "each element's outermost atom lies at a depth of 0.0 Å for S and 1.5 Å for Mo", "note": "The lattice lengths are the unstrained crystal's, and the bare levels the strained film's.", "hse06_gap_eV": 1.45, "r2scan_rvv10_gap_without_spin_orbit_coupling_eV": 1.01, "spin_orbit_coupling_included": true, "bare_ionisation_energy_eV": 5.76, "bare_electron_affinity_eV": 4.32}, "fit": "4 cells of MoS₂(0001) on 2 of MnO₂(110), with [1-100] along [001], in 35.5 Å² and 132 atoms; the film is strained by +4.1% and −2.4% in the plane and +0.2% along its normal", "values": {"valence_offset_eV": 1.11, "conduction_offset_eV": 0.78, "work_of_separation_J_per_m2": 0.43, "shortest_distance_across_A": 3.01, "interface_dipole_eV": -1.68, "alignment": "staggered (type II), with the lower conduction edge in MnO₂ and the higher valence edge in MoS₂"}, "standard_errors": {}, "definitions": {"valence_offset_eV": "The film's valence edge less the substrate's.", "conduction_offset_eV": "The film's conduction edge less the substrate's.", "work_of_separation_J_per_m2": "The energy to part the interface into two relaxed slabs, with the film still strained.", "shortest_distance_across_A": "The shortest distance between an atom of the substrate and one of the film.", "interface_dipole_eV": "How far joining raises the film's levels against the substrate's, from where a common vacuum level puts them."}, "search": ["the learned potential PET-MAD, with D3's dispersion, relaxed 32 placings, and has a work of separation of 0.43 J/m² for this one", "MnO₂ ends, before relaxing and in one cell of its face, in O, Mn₂O₂ at 1.2 Å, O at 2.4 Å", "MoS₂ ends, before relaxing and in one cell of its face, in S, Mo at 1.6 Å", "the potential has no spin, and was given Ge in place of Mn"], "other_endings": [], "bonding": "shortest distance across 3.01 Å (S–O, the film's atom first); contacts within 1.17 times their covalent radii and 0.7 Å of both atoms' shortest: none", "magnetism": ["bulk MnO₂ is antiferromagnetic, with 2.7 µB on Mn, which came lowest from 7 collinear starts in VASP's r²SCAN before it was relaxed, by 5 meV for each magnetic atom; longer and non-collinear orders weren't tried, and the real crystal's may differ", "in our DFT code's spheres, which differ from VASP's, its magnetic atoms nearest the interface have 2.4 to 2.5 µB on Mn, against 2.3 to 2.4 µB on Mn at the bare face; inside the slab they have 2.4 µB on Mn", "MnO₂'s cells are counted as magnetic ones, and its slab's moments needn't cancel", "with spins started as in the bulk, the joined cell has −0.4 µB, and its parts −0.3"], "moments_of_the_structures_atoms_bohr_magnetons": [0.12, 2.32, -2.43, -0.03, -0.03, 0.03, 0.02, 2.32, -2.41, -0.02, -0.02, 0.06, 0.06, 2.4, -2.39, -0.06, -0.06, 0.05, 0.05, 2.39, -2.4, -0.04, -0.04, 0.05, 0.05, 2.4, -2.4, -0.05, -0.05, 0.06, 0.05, 2.33, -2.39, -0.02, -0.02, 0.02, 0.05, 2.36, -2.5, -0.02, -0.02, 0.13, 0.12, 2.32, -2.43, -0.03, -0.03, 0.03, 0.02, 2.32, -2.41, -0.02, -0.02, 0.06, 0.06, 2.4, -2.39, -0.06, -0.06, 0.05, 0.05, 2.39, -2.4, -0.04, -0.04, 0.05, 0.05, 2.4, -2.4, -0.05, -0.05, 0.06, 0.05, 2.33, -2.39, -0.02, -0.02, 0.02, 0.05, 2.36, -2.49, -0.02, -0.02, 0.13, -0.0, 0.0, 0.0, 0.0, 0.0, 0.0, 0.0, -0.0, -0.0, -0.0, -0.0, -0.0, 0.0, 0.0, 0.0, 0.0, 0.0, 0.0, 0.0, -0.0, -0.0, -0.0, -0.0, -0.0, 0.0, 0.0, 0.0, 0.0, 0.0, 0.0, 0.0, -0.0, -0.0, -0.0, -0.0, -0.0, -0.0, 0.0, 0.0, 0.0, 0.0, 0.0, 0.0, -0.0, -0.0, -0.0, -0.0, -0.0], "structure": {"cell_A": [[5.725, 0.0, 0.0], [0.0, 6.195, 0.0], [0.0, 0.0, 60.48]], "symbols": "O Mn Mn O O O O Mn Mn O O O O Mn Mn O O O O Mn Mn O O O O Mn Mn O O O O Mn Mn O O O O Mn Mn O O O O Mn Mn O O O O Mn Mn O O O O Mn Mn O O O O Mn Mn O O O O Mn Mn O O O O Mn Mn O O O O Mn Mn O O O S Mo S S Mo S S Mo S S Mo S S Mo S S Mo S S Mo S S Mo S S Mo S S Mo S S Mo S S Mo S S Mo S S Mo S S Mo S S Mo S", "substrate_atoms": 84, "positions_from_the_learned_potential_A": [[1.43, 0.0, 7.59], [5.72, 6.19, 8.66], [1.43, 3.1, 8.98], [5.72, 4.24, 8.68], [0.0, 1.95, 8.69], [1.43, 6.19, 10.03], [1.43, 3.1, 10.78], [5.72, 3.1, 12.02], [1.43, 6.19, 11.91], [5.72, 1.22, 11.96], [5.72, 4.97, 11.96], [1.43, 3.1, 13.18], [1.43, 0.0, 13.86], [0.0, 0.0, 15.07], [1.43, 3.1, 15.07], [0.0, 4.31, 15.07], [0.0, 1.89, 15.07], [1.43, 0.0, 16.28], [1.43, 3.1, 16.95], [0.0, 3.1, 18.17], [1.43, 0.0, 18.17], [0.0, 1.21, 18.17], [0.0, 4.98, 18.17], [1.43, 3.1, 19.38], [1.43, 0.0, 20.05], [0.0, 0.0, 21.26], [1.43, 3.1, 21.26], [0.0, 4.31, 21.26], [0.0, 1.89, 21.26], [1.43, 0.0, 22.48], [1.43, 3.1, 23.15], [0.0, 3.1, 24.31], [1.43, 0.0, 24.41], [5.72, 1.22, 24.38], [5.72, 4.97, 24.38], [1.43, 3.1, 25.56], [1.43, 0.01, 26.3], [0.0, 0.0, 27.64], [1.43, 3.1, 27.35], [0.0, 4.25, 27.66], [0.0, 1.95, 27.64], [1.43, 0.0, 28.74], [4.29, 0.0, 7.59], [2.86, 6.19, 8.66], [4.29, 3.1, 8.98], [2.86, 4.24, 8.68], [2.86, 1.95, 8.69], [4.29, 6.19, 10.03], [4.29, 3.1, 10.78], [2.86, 3.1, 12.02], [4.29, 6.19, 11.91], [2.86, 1.22, 11.96], [2.86, 4.97, 11.96], [4.29, 3.1, 13.18], [4.29, 0.0, 13.86], [2.86, 0.0, 15.07], [4.29, 3.1, 15.07], [2.86, 4.31, 15.07], [2.86, 1.89, 15.07], [4.29, 0.0, 16.28], [4.29, 3.1, 16.95], [2.86, 3.1, 18.17], [4.29, 0.0, 18.17], [2.86, 1.21, 18.17], [2.86, 4.98, 18.17], [4.29, 3.1, 19.38], [4.29, 0.0, 20.05], [2.86, 0.0, 21.26], [4.29, 3.1, 21.26], [2.86, 4.31, 21.26], [2.86, 1.89, 21.26], [4.29, 0.0, 22.48], [4.29, 3.1, 23.15], [2.86, 3.1, 24.31], [4.29, 0.0, 24.41], [2.86, 1.22, 24.38], [2.86, 4.98, 24.38], [4.29, 3.1, 25.56], [4.29, 0.01, 26.3], [2.86, 0.0, 27.64], [4.29, 3.1, 27.35], [2.86, 4.25, 27.63], [2.86, 1.95, 27.67], [4.3, 6.19, 28.74], [1.95, 5.36, 52.89], [2.92, 3.81, 51.34], [1.95, 5.36, 49.8], [2.92, 3.82, 46.74], [1.95, 5.36, 45.19], [2.92, 3.82, 43.64], [1.95, 5.36, 40.53], [2.92, 3.82, 38.98], [1.95, 5.36, 37.43], [2.92, 3.83, 34.38], [1.95, 5.37, 32.83], [2.92, 3.83, 31.28], [1.95, 2.26, 52.89], [2.92, 0.71, 51.34], [1.95, 2.26, 49.8], [2.92, 0.72, 46.74], [1.95, 2.27, 45.19], [2.92, 0.72, 43.64], [1.95, 2.27, 40.53], [2.92, 0.72, 38.98], [1.95, 2.27, 37.43], [2.92, 0.73, 34.39], [1.95, 2.27, 32.83], [2.92, 0.73, 31.3], [4.81, 0.72, 52.89], [0.06, 5.36, 51.34], [4.81, 0.72, 49.8], [0.06, 5.36, 46.74], [4.82, 0.72, 45.19], [0.06, 5.37, 43.64], [4.82, 0.72, 40.53], [0.06, 5.36, 38.98], [4.82, 0.72, 37.43], [0.05, 5.37, 34.39], [4.81, 0.72, 32.83], [0.05, 5.37, 31.29], [4.81, 3.81, 52.89], [0.06, 2.26, 51.34], [4.81, 3.81, 49.8], [0.06, 2.27, 46.74], [4.82, 3.82, 45.19], [0.06, 2.27, 43.64], [4.82, 3.82, 40.53], [0.06, 2.27, 38.98], [4.82, 3.82, 37.43], [0.06, 2.28, 34.38], [4.81, 3.82, 32.83], [0.05, 2.27, 31.28]], "relaxed_positions_A": [[1.43, 0.0, 7.59], [5.72, 6.19, 8.66], [1.43, 3.1, 8.98], [5.72, 4.24, 8.68], [0.0, 1.95, 8.69], [1.43, 6.19, 10.03], [1.43, 3.1, 10.78], [5.72, 3.1, 12.02], [1.43, 6.19, 11.91], [5.72, 1.22, 11.96], [5.72, 4.97, 11.96], [1.43, 3.1, 13.18], [1.43, 0.0, 13.86], [0.0, 0.0, 15.07], [1.43, 3.1, 15.07], [0.0, 4.31, 15.07], [0.0, 1.89, 15.07], [1.43, 0.0, 16.28], [1.43, 3.1, 16.95], [0.0, 3.1, 18.17], [1.43, 0.0, 18.17], [0.0, 1.21, 18.17], [0.0, 4.98, 18.17], [1.43, 3.1, 19.38], [1.43, 0.0, 20.05], [0.0, 0.0, 21.26], [1.43, 3.1, 21.26], [0.0, 4.31, 21.26], [0.0, 1.89, 21.26], [1.43, 0.0, 22.48], [1.43, 3.1, 23.15], [0.0, 3.1, 24.33], [1.43, 0.0, 24.41], [5.73, 1.22, 24.37], [5.73, 4.98, 24.37], [1.43, 3.1, 25.57], [1.43, 0.0, 26.26], [0.0, 0.0, 27.55], [1.43, 3.1, 27.37], [0.0, 4.27, 27.63], [0.0, 1.93, 27.62], [1.43, 0.0, 28.69], [4.29, 0.0, 7.59], [2.86, 6.19, 8.66], [4.29, 3.1, 8.98], [2.86, 4.24, 8.68], [2.86, 1.95, 8.69], [4.29, 6.19, 10.03], [4.29, 3.1, 10.78], [2.86, 3.1, 12.02], [4.29, 6.19, 11.91], [2.86, 1.22, 11.96], [2.86, 4.97, 11.96], [4.29, 3.1, 13.18], [4.29, 0.0, 13.86], [2.86, 0.0, 15.07], [4.29, 3.1, 15.07], [2.86, 4.31, 15.07], [2.86, 1.89, 15.07], [4.29, 0.0, 16.28], [4.29, 3.1, 16.95], [2.86, 3.1, 18.17], [4.29, 0.0, 18.17], [2.86, 1.21, 18.17], [2.86, 4.98, 18.17], [4.29, 3.1, 19.38], [4.29, 0.0, 20.05], [2.86, 0.0, 21.26], [4.29, 3.1, 21.26], [2.86, 4.31, 21.26], [2.86, 1.89, 21.26], [4.29, 0.0, 22.48], [4.29, 3.1, 23.15], [2.86, 3.1, 24.33], [4.29, 0.0, 24.41], [2.86, 1.22, 24.37], [2.86, 4.98, 24.37], [4.29, 3.1, 25.57], [4.3, 0.0, 26.26], [2.86, 0.0, 27.55], [4.29, 3.1, 27.37], [2.86, 4.28, 27.62], [2.86, 1.93, 27.63], [4.3, 6.19, 28.69], [1.92, 5.37, 52.88], [2.89, 3.82, 51.34], [1.92, 5.37, 49.79], [2.9, 3.82, 46.73], [1.93, 5.37, 45.18], [2.9, 3.82, 43.63], [1.93, 5.37, 40.52], [2.9, 3.82, 38.97], [1.93, 5.37, 37.42], [2.92, 3.83, 34.34], [1.95, 5.38, 32.81], [2.92, 3.83, 31.25], [1.92, 2.27, 52.88], [2.89, 0.72, 51.34], [1.92, 2.27, 49.79], [2.9, 0.72, 46.73], [1.93, 2.27, 45.18], [2.9, 0.72, 43.63], [1.93, 2.27, 40.52], [2.9, 0.72, 38.97], [1.93, 2.27, 37.42], [2.92, 0.73, 34.35], [1.95, 2.27, 32.81], [2.92, 0.73, 31.26], [4.79, 0.72, 52.88], [0.03, 5.37, 51.34], [4.78, 0.72, 49.79], [0.03, 5.37, 46.73], [4.79, 0.72, 45.18], [0.03, 5.37, 43.63], [4.79, 0.72, 40.52], [0.04, 5.37, 38.97], [4.79, 0.72, 37.42], [0.06, 5.37, 34.35], [4.81, 0.72, 32.81], [0.06, 5.37, 31.26], [4.79, 3.82, 52.88], [0.03, 2.27, 51.34], [4.78, 3.82, 49.79], [0.03, 2.27, 46.73], [4.79, 3.82, 45.18], [0.03, 2.27, 43.63], [4.79, 3.82, 40.52], [0.04, 2.27, 38.97], [4.79, 3.82, 37.42], [0.06, 2.27, 34.34], [4.81, 3.82, 32.81], [0.05, 2.27, 31.25]], "largest_force_eV_per_A": 0.06}, "notes_on_the_results": {"warnings": ["Alone, the slab of MnO₂ has states deep in its gap, as a face that isn't fully reconstructed does. Its bare levels, the dipole and the work may therefore be far from a real surface's, and so may the line-up where the crystals hardly bond.", "The joined cell has next to no gap in r²SCAN, so the offsets depend on how the states there are filled."]}, "run_times": ["structure search with the learned potential PET-MAD and D3 (132 atoms): 176 s on 16 vCPUs (Intel Xeon).", "r²SCAN+rVV10 potentials and edges of a bulk crystal in our DFT code, 2 runs (6 atoms): 5 to 7 s each on 16 vCPUs (AMD EPYC, Intel Xeon).", "HSE06 band edges of a bulk crystal in our DFT code, 2 runs (6 atoms): 6 to 12 s each on 16 vCPUs (AMD EPYC).", "r²SCAN+rVV10 relaxation of a slab in our DFT code, 3 runs (48 to 132 atoms): 45 to 890 s each on 16 vCPUs (AMD EPYC).", "r²SCAN+rVV10 single point of a slab in our DFT code, 3 runs (48 to 132 atoms): 20 to 312 s each on 16 vCPUs (AMD EPYC)."]}